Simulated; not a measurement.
{"series": "Pairs of Y on a site of Al with a defect on a site of Al in wurtzite AlN, at the charge 0", "what_changes": "the partner", "about": "These values are gathered from the members' own records, and the series may have further members that aren't given here. A pair of members is compared in the methods that have both. The methods disagree on it if two put it in opposite orders, each by more than any stated margin, and it's otherwise too close to tell if one is within that margin. Signs are counted likewise. A percentage is null where the mean size is within the margin. Agreement between methods doesn't show that they're right.", "quantities": [{"quantity": "the relaxation volume, in Å³", "methods_and_checks": ["Plane-wave PAW DFT, from supercells' stresses, with each method on its own lattice. Against measurements, and as a share of their mean size, HSE06 missed the volumes of 12 dopants in Si, Ge, GaAs and diamond by 20% on average, the pressure shifts of 16 levels in Si, Ge, GaAs and InP by 19%, and the traceless dipoles of 6 defects in Si and diamond by 26%, with every clear sign right. Most of those levels' shifts are largely the band's own. No other host was checked, and so no oxide or nitride."], "members": [{"member": "B on a site of Al", "HSE06": 5.6, "DD-r²SCAN": 5.9, "r²SCAN": 5.9}, {"member": "Be on a site of Al", "HSE06": 6.8, "DD-r²SCAN": 7.2, "r²SCAN": 7.1}, {"member": "Hf on a site of Al", "HSE06": 22.2, "DD-r²SCAN": 22.3, "r²SCAN": 22.3}, {"member": "Mg on a site of Al", "HSE06": 16.3, "DD-r²SCAN": 16.4, "r²SCAN": 16.5, "HSEsol": 15.8}, {"member": "Sc on a site of Al", "HSE06": 19.2, "DD-r²SCAN": 19.3, "r²SCAN": 19.4, "HSEsol": 18.6}, {"member": "Si on a site of Al", "HSE06": 10.6, "DD-r²SCAN": 10.7, "r²SCAN": 10.9}, {"member": "Ti on a site of Al", "HSE06": 16.7, "DD-r²SCAN": 16.9, "r²SCAN": 16.8}, {"member": "Zn on a site of Al", "HSE06": 15.5, "DD-r²SCAN": 15.5, "r²SCAN": 15.3}, {"member": "Zr on a site of Al", "HSE06": 21.5, "DD-r²SCAN": 21.9, "r²SCAN": 22.1}], "agreement": {"margin": 0.7, "all methods": {"on_each_member's_sign": {"agree": 9, "disagree": 0}, "on_each_pair's_order": {"agree": 34, "disagree": 0, "too_close_to_tell": 2}}, "DD-r²SCAN against HSE06": {"on_each_member's_sign": {"agree": 9, "disagree": 0}, "on_each_pair's_order": {"agree": 34, "disagree": 0, "too_close_to_tell": 2}, "mean_difference": 0.189, "mean_absolute_difference_as_percent_of_the_mean_size": 1.3, "mean_absolute_difference_in_changes_between_members_as_percent_of_their_mean_size": 2.3}, "r²SCAN against HSE06": {"on_each_member's_sign": {"agree": 9, "disagree": 0}, "on_each_pair's_order": {"agree": 34, "disagree": 0, "too_close_to_tell": 2}, "mean_difference": 0.211, "mean_absolute_difference_as_percent_of_the_mean_size": 1.7, "mean_absolute_difference_in_changes_between_members_as_percent_of_their_mean_size": 3.3}, "HSEsol against HSE06": {"on_each_member's_sign": {"agree": 2, "disagree": 0}, "on_each_pair's_order": {"agree": 1, "disagree": 0}, "mean_difference": -0.55, "mean_absolute_difference_as_percent_of_the_mean_size": 3.1, "mean_absolute_difference_in_changes_between_members_as_percent_of_their_mean_size": 3.4}}}]}